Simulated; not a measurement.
{"reaction": "SiH3N(CH3)2 + HCl → SiH2ClN(CH3)2 + H2", "what": "Protolysis in the gas: the Cl of HCl takes the place of H on Si, and that leaves with its H.", "about": "One reaction of two uncharged molecules in the gas. The first is a precursor for atomic layer or chemical vapour deposition, a fragment of one or the product of its earlier exchanges, and the other a co-reactant, etchant, by-product or radical that it may meet. Such reactions run where doses overlap, and are only analogues of those on a surface. The reaction was listed by rule, so the same pair may react faster in another way, and its molecules may never have been made. Each is taken as a monomer, though some, such as BH3 and many of Al's, dimerise. Formulas show which atoms are joined, and no multiple bonds.", "method": {"program": "PySCF 2.15.1, in Gaussian basis sets with density fitting. Elements beyond Kr have scalar-relativistic core potentials, and lighter ones no relativity.", "search": "The learned potential OrbMol-v2 searched each molecule's shapes, conformers and spins. It sought the path from random guesses with the bonds half made, and by drawing the free molecules together, and followed each saddle down on both sides. Isomers of one complex are taken to interconvert freely.", "structures": "The lowest few forms of each molecule and the lowest path's saddles were relaxed in ωB97X-D3(BJ), in def2-TZVP with def2-SVP on C and H. So were that path's intermediates, and the reactants' complex and the deepest one where the potential binds them by over 34 kJ/mol, in one whole spin. That functional also gave the harmonic vibrations (by finite differences), the dipoles, the Mayer bond orders and the Hirshfeld charges, whose free atoms are spherical, spin-restricted Hartree–Fock ones.", "energies": "Single points on those structures in def2-TZVPD, with no counterpoise correction. ωB97M-V is the main method, and each molecule has the spin that is lowest in it. Open shells are unrestricted, and so is a singlet saddle, pair's complex or molecule with a partly filled d shell, where ωB97X-D3(BJ) finds that lower. Those states were tested for stability only in that functional, from which the others start. The d⁰ molecules of Cr, Ru and Os were tested too, unless a doubt says otherwise, but are taken as open shells only where all four functionals prefer that by 8 kJ/mol or more, since exact exchange favours it. Other singlet molecules are restricted and untested. r²SCAN has no exact exchange, and usually puts barriers too low. Spin–orbit coupling is left out, but for the levels of free O, OH and halogen atoms, which are from separate first-order PBE0 runs in our DFT code.", "CCSD(T)": "On restricted Hartree–Fock orbitals with a frozen core, in def2-TZVPP, plus MP2's change on going to def2-QZVPP. It isn't extrapolated to a complete basis. Transition metals' outer s and p shells, and the d shells of Ga to Br and In to I, are correlated in these valence bases with no counterpoise correction, which overbinds their saddles and complexes (by up to 26 kJ/mol, or 39%, in a few tests in MP2).", "thermal_terms": "Ideal gases at 1 bar, of rigid rotors with unscaled harmonic vibrations, each in one conformer. The entropy of modes under about 100 cm⁻¹ is damped by Grimme's formula. All the methods share these terms.", "rates": "Transition-state theory from the free reactants over each saddle, with Eckart's tunnelling. That is in series with their meeting, as hard spheres 5 Å across, and with the products' parting, by detailed balance with such a meeting (or for a single product, with its falling apart at kT/h). They're forward rates, in the limit of high pressure, with any complex in a steady state. An error of 10 kJ/mol changes one eightfold at 300 °C. The shared entropies' error can be tenfold too, and isn't in the spread."}, "known_errors": ["Against measurements on small molecules, ωB97M-V missed three of our five marks. Its reaction enthalpies are off by 7 kJ/mol on average (8%) in 27 cases with no transition metal, which passed, and by 20 (24%) in 14 with one, which missed. Its 16 rates of abstraction are off threefold on average, which passed. Its 12 other rates are off twentyfold, and their changes between like cases by 106%, which missed. The worst are its only two of transition metals: Ti(NMe2)4 with NH3 is ten million times too slow, for no known reason, and Fe(CO)4 with H2, which changes spin, 20,000 times too fast. Its 20 activation energies are off by 7 kJ/mol (42%), which missed. In that order CCSD(T), which lacks that Ti case, is off by 6%, 16%, elevenfold, eightfold and 21%. Four more cases have no calculated rate. Nearly all the rates are of silanes and germanes, and none is of Mo, W, Ru, Rh or Ir, nor of an exchange between centres, a silylation, an addition to an oxo or a transfer of O.", "In 47 random cases with a rate, most of them small, a separate search from other random starts gave one over ten times higher in 1 (2%), by 300,000 times, and over ten times lower in 2.", "DFT refines only the potential's lowest saddle for a stage, unless that fails. "], "molecules": {"SiH3N(CH3)2": {"spin": "singlet", "reacting_bonds": ["Si–H 1.49 Å, order 0.95"], "charges_e": ["Si +0.34"], "dipole_D": 1.06, "symmetry_number": 1}, "HCl": {"spin": "singlet", "reacting_bonds": ["H–Cl 1.28 Å, order 0.99"], "dipole_D": 1.26, "symmetry_number": 1}, "SiH2ClN(CH3)2": {"spin": "singlet", "reacting_bonds": ["Si–Cl 2.07 Å, order 1.11"], "charges_e": ["Si +0.36"], "dipole_D": 2.21, "symmetry_number": 1}, "H2": {"spin": "singlet", "reacting_bonds": ["H–H 0.76 Å, order 1.00"], "dipole_D": 0.0, "symmetry_number": 2}}, "reaction_enthalpy_at_298_K_kJ_mol": {"ωB97M-V": -102.1, "PW6B95-D3(BJ)": -103.4, "PBE0-D3(BJ)": -100.8, "r²SCAN-D4": -107.3, "CCSD(T)": -100.3, "range": "7.0 kJ/mol, 7% of their mean size", "signs": "agree"}, "of_which_zero_point_kJ_mol": -5.6, "reaction_entropy_at_298_K_J_mol_K": -30.3, "ωB97M-V_reaction_free_energy_at_1_bar_kJ_mol": {"100 °C": -90.6, "200 °C": -87.4, "300 °C": -84.4, "400 °C": -81.5}, "paths": [{"whole_spin": "singlet", "tries": 176, "path": "The lowest found. A lower one may exist.", "stages": [{"saddle_between": "the reactants' complex and the products' complex, by descents on the potential, whose saddle is like this one", "imaginary_mode_cm-1": "681i", "enthalpy_over_the_free_reactants_at_298_K_kJ_mol": {"ωB97M-V": 111.3, "PW6B95-D3(BJ)": 102.6, "PBE0-D3(BJ)": 94.8, "r²SCAN-D4": 90.2, "CCSD(T)": 120.4, "range": "30.2 kJ/mol, 29% of their mean size", "signs": "agree"}, "of_which_zero_point_kJ_mol": 5.6, "entropy_at_298_K_J_mol_K": -147.4, "parting": ["Si–H 1.75 Å, order 0.37", "H–Cl 1.76 Å, order 0.26"], "forming": ["Si–Cl 2.56 Å, order 0.52", "H–H 0.89 Å, order 0.51"], "other_bonds_between_the_two": ["Si–H 1.84 Å, order 0.19"], "charge_on_the_first_reactants_atoms_e": 0.26, "structure_Å": "C 0.00 0.00 0.00; H 0.50 0.87 0.47; H -0.42 -0.63 0.80; H 0.77 -0.59 -0.53; N -1.05 0.41 -0.92; C -0.57 1.21 -2.03; H 0.19 0.66 -2.61; H -1.39 1.47 -2.71; H -0.10 2.16 -1.69; Si -2.70 0.37 -0.49; H -2.57 1.88 0.38; H -2.78 -0.73 0.48; H -3.40 0.60 -1.75; Cl -5.00 0.93 0.49; H -3.43 1.72 0.52"}], "lowest_complexes_found": [{"what": "the reactants' complex", "enthalpy_over_the_free_reactants_at_298_K_kJ_mol": {"ωB97M-V": -30.0, "PW6B95-D3(BJ)": -27.3, "PBE0-D3(BJ)": -38.5, "r²SCAN-D4": -41.1, "range": "13.8 kJ/mol, 40% of their mean size", "signs": "agree"}, "entropy_at_298_K_J_mol_K": -130.8, "parting": ["Si–H 1.48 Å, order 0.96", "H–Cl 1.35 Å, order 0.85"], "forming": ["Si–Cl 3.90 Å, order 0.02", "H–H 3.03 Å, order 0.00"], "other_bonds_between_the_two": ["N–H 1.64 Å, order 0.13"], "charge_on_the_first_reactants_atoms_e": 0.16}]}], "rates": {"°C": [100, 200, 300, 400], "log10_rate_constant_cm3_per_molecule_and_s": {"ωB97M-V": [-29.6, -26.2, -23.9, -22.3], "PW6B95-D3(BJ)": [-28.4, -25.2, -23.1, -21.6], "PBE0-D3(BJ)": [-27.3, -24.3, -22.4, -21.0], "r²SCAN-D4": [-26.6, -23.8, -22.0, -20.7], "CCSD(T)": [-30.8, -27.2, -24.7, -23.0], "range": [4.2, 3.4, 2.7, 2.3]}, "ωB97M-V_log10_chance_per_collision": [-20.2, -16.9, -14.6, -13.1], "ωB97M-V_limited_at_300_°C_by": "a saddle", "ωB97M-V_tunnelling_factor_at_the_highest_saddle": [1.4, 1.2, 1.1, 1.1]}, "run_times": ["search over shapes, conformers and spins, with the learned potential OrbMol-v2, 4 runs (2 to 13 atoms): 10 to 32 s each on 4 vCPUs (AMD EPYC, Intel Xeon).", "ωB97X-D3(BJ) relaxations and vibrations, and single points in four functionals, in PySCF, 3 runs (2 to 13 atoms): 8 to 245 s each on 4 vCPUs (AMD EPYC).", "ωB97X-D3(BJ) relaxations and vibrations, and single points in four functionals, in PySCF (13 atoms): 227 s on 8 vCPUs (Intel Xeon).", "search for a reaction's path, with the learned potential OrbMol-v2, 2 runs (15 atoms): 265 to 400 s each on 16 vCPUs (AMD EPYC).", "ωB97X-D3(BJ) saddle search and vibrations, and single points in four functionals, in PySCF (15 atoms): 329 s on 8 vCPUs (AMD EPYC).", "ωB97X-D3(BJ) relaxation of a complex, its vibrations, and single points in four functionals, in PySCF (15 atoms): 363 s on 8 vCPUs (AMD EPYC).", "CCSD(T) in a triple-zeta basis, and MP2 in that and a quadruple-zeta one, in PySCF (15 atoms): 758 s on 16 vCPUs (AMD EPYC).", "CCSD(T) in a triple-zeta basis, and MP2 in that and a quadruple-zeta one, in PySCF, 2 runs (13 atoms): 349 to 1,126 s each on 8 vCPUs (AMD EPYC).", "CCSD(T) in a triple-zeta basis, and MP2 in that and a quadruple-zeta one, in PySCF, 2 runs (2 atoms): 4 s each on 4 vCPUs (AMD EPYC)."]}